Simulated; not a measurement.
{"formula": "Li14Cd2O9", "space_group": "P-3", "property": "Bader charges", "method": {"name": "r²SCAN, with Bader's analysis of the density", "program": "our DFT code", "known_error": "In our tests on over 100 crystals, our DFT code's and VASP's mean charges of an element differed by 0.01 e in the median, and by about 0.3 e at most, in perchlorates, where our DFT code's match a calculation with all the electrons."}, "notes": ["Sites are numbered by element in the order of the structure's list, and are given only where an element's atoms differ by 0.05 e or more.", "A Bader charge is not an oxidation state: in a salt it's usually smaller, and in an alloy it also counts how the atoms share the space.", "Our own script averages the atoms' charges, and gives any maximum of the density on a bond between two like atoms of a non-metal or metalloid to those atoms.", "The remaining notes are on the crystal's structure and ground state.", "The gap in r²SCAN is typically 20 to 30% too narrow, by our tests."], "values": {"mean_charges_e": {"Li": 0.88, "Cd": 1.01, "O": -1.59}, "charges_of_unlike_sites_e": {"O1": -1.74, "O2": -1.53, "O3": -1.59}, "mean_basin_volumes_Å3": {"Li": 3.1, "Cd": 17.5, "O": 18.7}}, "structure": {"cell": {"a": 5.922, "c": 8.126}, "sites": [["Li", "2c", 0, 0, 0.2855], ["Li", "6g", 0.0582, 0.3765, 0.4171], ["Li", "6g", 0.0888, 0.7384, 0.106], ["Cd", "2d", "1/3", "2/3", 0.7671], ["O", "1a", 0, 0, 0], ["O", "2d", "1/3", "2/3", 0.0244], ["O", "6g", 0.0112, 0.3206, 0.6537]], "relaxed_in": "r²SCAN", "starting_structure": "a guess, made by putting other elements into another crystal's structure, and relaxing or resizing it with learned potentials"}, "ground_state": {"method": "r²SCAN", "program": "our DFT code", "energy_above_hull_meV_per_atom": 88, "magnetic_order": "none"}, "run_times": {"this_property": ["Our DFT code, r²SCAN single point with Bader charges (25 atoms, 192 k-points): 8 s on 16 vCPUs (Intel Xeon)."]}}